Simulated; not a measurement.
{"property": "how strain changes a point defect's energies", "host": "rock-salt MgO", "formula": "MgO", "defect": "Pd on a site of Mg", "symbol": "Pd_Mg", "method": "Plane-wave PAW DFT, in a supercell of 160 sites with one k-point away from Γ, Gaussian smearing of 0.01 eV and no symmetry, at 0 K and without vibrations, dispersion or spin–orbit coupling. Each charge starts from its own lowest site, structure and spin, which a search of many sites, rebonded shapes and random moves had found in r²SCAN and HSE06, without strain. HSE06 relaxed the atoms to 0.005 eV/Å without strain, and to 0.01 at each strain of the series. DD-r²SCAN and r²SCAN each moved the atoms again, without strain. Each method has its own lattice and elastic constants, and its cutoff's middle is 510 eV in HSE06, 570 eV in DD-r²SCAN and 570 eV in r²SCAN. DD-r²SCAN is a dielectric-dependent global hybrid on r²SCAN, whose 33.3% of exact exchange is the inverse of r²SCAN's optical permittivity. G₀W₀ gives only the slope of the host's gap, on r²SCAN's orbitals and lattice and among 6×6×6 k-points. Each relaxed cell was searched for lower electronic states, with an open shell's net spin held. A strained one starts from the unstrained structure and magnetic order, so another form may come lower under strain. Dipoles come from the stress less the perfect supercell's, averaged over the defect's own symmetry. Charged formation energies have Kumagai and Oba's correction, with r²SCAN's static permittivity and its slope in the strain. Their dipoles take the band edge's own slope, in place of the program's estimated offset.", "known_error": "Against measurements, and as a share of their mean size, HSE06 missed the volumes of 12 dopants in Si, Ge, GaAs and diamond by 20% on average, the pressure shifts of 16 levels in Si, Ge, GaAs and InP by 19%, and the traceless dipoles of 6 defects in Si and diamond by 26%, with every clear sign right. Most of those levels' shifts are largely the band's own. No other host was checked, and so no oxide or nitride.", "definitions": "Strain and stress are positive in tension. The conventional cell's a lies along x and its b in the plane of x and y, and tensors are listed as xx, yy, zz, yz, xz and xy. The elastic dipole is minus the formation energy's slope in the strain, with the atoms' chemical potentials fixed. The relaxation volume is that energy's slope in the pressure, where 1 Å³ is 6.24 meV/GPa. It's the crystal's change of volume at a fixed number of sites. An atom's listed neighbours are only its nearest, and may leave out bonds that are over about a tenth longer. A charged defect's values depend on where its electrons go, and have the Fermi level tied to the valence band's top unless they name the conduction band. Where a strain splits either edge, dipoles and slopes take its mean, while the series takes the highest valence state and the lowest conduction one. Under biaxial strain the crystal is a film on the named plane with a free face, and under uniaxial stress a bar along the named direction with free sides, both by linear elasticity. Slopes are for the printed orientation under each equivalent plane or direction. The series takes at each sign the one that lowers the energy most, as if the defect could turn. Each charge is oriented and turned by itself, so the difference of two charges' printed slopes needn't be a level's.", "notes": ["By the search it can also take the charge -2 and +2, at which it wasn't strained.", "All the methods share a supercell and k-point that needn't have the host's symmetry. Where an unpaired electron has nearly equal orbitals to choose from, that can pick one or turn the dipole."], "host_crystal": {"space_group": "Fm-3m", "a_b_c_Å": {"HSE06": [4.202, 4.202, 4.202], "DD-r²SCAN": [4.166, 4.166, 4.166], "r²SCAN": [4.204, 4.204, 4.204]}, "volume_per_atom_Å3": {"HSE06": 9.27, "DD-r²SCAN": 9.04, "r²SCAN": 9.29}, "bulk_modulus_GPa": {"HSE06": 167, "DD-r²SCAN": 181, "r²SCAN": 167}, "elastic_constants_in_HSE06_GPa": {"C11": 306, "C12": 97, "C44": 155}, "band_gap_eV": {"HSE06": 6.55, "DD-r²SCAN": 8.94, "r²SCAN": 5.69}, "gap_under_pressure_meV_per_GPa": {"HSE06": 64.5, "DD-r²SCAN": 64.7, "r²SCAN": 61.2, "G₀W₀": 73.0}, "dipole_to_add_per_unit_charge_for_the_conduction_band_in_HSE06_eV": [10.8, 10.8, 10.8, 0.0, 0.0, 0.0]}, "states": [{"charge": 1, "net_spin_μB": 1, "structure_in_HSE06": {"point_group_within_0.04_Å": "4/mmm", "in_words": "One Pd has 4 O at 2.05 Å and 2 O at 2.21 Å, and lies on a site of Mg, which in the perfect crystal has 6 neighbours at a mean 2.10 Å. The largest moments, in μB, are 0.60 on Pd, 0.14 on O and 0.14 on O.", "nearest_atoms_Å": ["Pd 0.00 0.00 0.00", "O 0.00 2.05 0.00", "O 0.00 0.00 -2.05", "O 0.00 0.00 2.05", "O 0.00 -2.05 0.00", "O -2.21 0.00 0.00", "O 2.21 0.00 0.00"]}, "Bader_charges_and_volumes_in_HSE06": "Pd +1.20 e and 11.7 Å³; the perfect host's Mg +1.74 e and 4.5 Å³; the perfect host's O -1.74 e and 14.1 Å³", "elastic_dipole_eV": {"HSE06": [7.4, 1.6, 1.6, 0.0, 0.0, 0.0], "DD-r²SCAN": [7.9, 1.6, 1.6, 0.0, 0.0, 0.0], "r²SCAN": [8.0, 2.2, 2.2, 0.0, 0.0, 0.0]}, "relaxation_volume_Å3": {"HSE06": 3.4, "DD-r²SCAN": 3.3, "r²SCAN": 4.0}, "relaxation_volume_with_the_Fermi_level_at_the_conduction_band_Å3": {"HSE06": 13.7, "DD-r²SCAN": 13.7, "r²SCAN": 13.8}, "slopes_of_the_formation_energy": {"meV_per_%_of_biaxial_strain": {"(0 0 1), (0 1 0)": {"HSE06": -80, "DD-r²SCAN": -86, "r²SCAN": -89}, "(1 0 0)": {"HSE06": 15, "DD-r²SCAN": 15, "r²SCAN": 6}}, "meV_per_%_of_strain_under_uniaxial_stress": {"[1 1 0], [1 -1 0], [1 0 -1], [1 0 1]": {"HSE06": -38, "DD-r²SCAN": -40, "r²SCAN": -42}, "[0 1 1], [0 1 -1]": {"HSE06": 7, "DD-r²SCAN": 7, "r²SCAN": 3}}}}, {"charge": 0, "net_spin_μB": 2, "structure_in_HSE06": {"point_group_within_0.04_Å": "m-3m", "in_words": "One Pd has 6 O at 2.20 Å and 12 Mg at 2.98 Å, and lies on a site of Mg, which in the perfect crystal has 6 neighbours at a mean 2.10 Å. The largest moments, in μB, are 1.33 on Pd, 0.10 on O, 0.10 on O and 0.10 on O.", "nearest_atoms_Å": ["Pd 0.00 0.00 0.00", "O 0.00 0.00 -2.20", "O 0.00 0.00 2.20", "O 0.00 -2.20 0.00", "O 2.20 0.00 0.00", "O -2.20 0.00 0.00", "O 0.00 2.20 0.00", "Mg -2.11 2.11 0.00", "Mg -2.11 0.00 2.11", "Mg 0.00 2.11 2.11", "Mg 2.11 2.11 0.00", "Mg -2.11 -2.11 0.00", "Mg 0.00 -2.11 -2.11", "Mg 2.11 0.00 -2.11", "Mg 2.11 -2.11 0.00", "Mg -2.11 0.00 -2.11", "Mg 0.00 2.11 -2.11", "Mg 0.00 -2.11 2.11", "Mg 2.11 0.00 2.11"]}, "Bader_charges_and_volumes_in_HSE06": "Pd +0.92 e and 13.1 Å³", "elastic_dipole_eV": {"HSE06": [5.7, 5.7, 5.7, 0.0, 0.0, 0.0], "DD-r²SCAN": [6.4, 6.4, 6.4, 0.0, 0.0, 0.0], "r²SCAN": [6.0, 6.0, 6.0, 0.0, 0.0, 0.0]}, "relaxation_volume_Å3": {"HSE06": 5.5, "DD-r²SCAN": 5.6, "r²SCAN": 5.8}, "slopes_of_the_formation_energy": {"meV_per_%_of_biaxial_strain": {"(0 0 1), (0 1 0), (1 0 0)": {"HSE06": -78, "DD-r²SCAN": -89, "r²SCAN": -83}}, "meV_per_%_of_strain_under_uniaxial_stress": {"[1 1 0], [1 -1 0], [1 0 -1], [0 1 1], [1 0 1], [0 1 -1]": {"HSE06": -37, "DD-r²SCAN": -42, "r²SCAN": -40}}}}, {"charge": -1, "net_spin_μB": 1, "structure_in_HSE06": {"point_group_within_0.04_Å": "4/mmm", "in_words": "One Pd has 6 O at 2.24 to 2.38 Å and 12 Mg at 2.95 Å, and lies on a site of Mg, which in the perfect crystal has 6 neighbours at a mean 2.10 Å. The largest moments, in μB, are 0.76 on Pd.", "nearest_atoms_Å": ["Pd 0.00 0.00 0.00", "O 0.00 0.00 -2.24", "O 0.00 0.00 2.24", "O -2.25 0.00 0.00", "O 2.25 0.00 0.00", "O 0.00 2.38 0.00", "O 0.00 -2.38 0.00", "Mg -2.06 2.11 0.00", "Mg -2.08 0.00 -2.08", "Mg -2.08 0.00 2.08", "Mg 0.00 2.11 -2.06", "Mg 0.00 2.11 2.06", "Mg 2.06 2.11 0.00", "Mg 0.00 -2.11 -2.06", "Mg -2.06 -2.11 0.00", "Mg 0.00 -2.11 2.06", "Mg 2.08 0.00 2.08", "Mg 2.08 0.00 -2.08", "Mg 2.06 -2.11 0.00"]}, "Bader_charges_and_volumes_in_HSE06": "Pd +0.42 e and 14.9 Å³", "elastic_dipole_eV": {"HSE06": [8.2, 16.2, 8.2, 0.0, 0.0, 0.0], "DD-r²SCAN": [9.1, 17.4, 9.1, 0.0, 0.0, 0.0], "r²SCAN": [8.1, 16.4, 8.1, 0.0, 0.0, 0.0]}, "relaxation_volume_Å3": {"HSE06": 10.5, "DD-r²SCAN": 10.5, "r²SCAN": 10.4}, "relaxation_volume_with_the_Fermi_level_at_the_conduction_band_Å3": {"HSE06": 0.1, "DD-r²SCAN": 0.2, "r²SCAN": 0.6}, "slopes_of_the_formation_energy": {"meV_per_%_of_biaxial_strain": {"(0 0 1), (1 0 0)": {"HSE06": -192, "DD-r²SCAN": -210, "r²SCAN": -195}, "(0 1 0)": {"HSE06": -62, "DD-r²SCAN": -79, "r²SCAN": -61}}, "meV_per_%_of_strain_under_uniaxial_stress": {"[1 1 0], [1 -1 0], [0 1 1], [0 1 -1]": {"HSE06": -91, "DD-r²SCAN": -99, "r²SCAN": -93}, "[1 0 -1], [1 0 1]": {"HSE06": -29, "DD-r²SCAN": -37, "r²SCAN": -29}}}}], "levels": [{"transition": "(+1/0)", "above_the_valence_band_eV": {"HSE06": 2.24, "DD-r²SCAN": 2.98, "r²SCAN": 1.61}, "growth_of_its_distance_from_the_valence_band_meV_per_GPa": {"HSE06": 13, "DD-r²SCAN": 15, "r²SCAN": 11}, "growth_of_its_distance_from_the_conduction_band_meV_per_GPa": {"HSE06": 52, "DD-r²SCAN": 50, "r²SCAN": 50}}, {"transition": "(0/-1)", "above_the_valence_band_eV": {"HSE06": 4.25, "DD-r²SCAN": 5.59, "r²SCAN": 3.67}, "growth_of_its_distance_from_the_valence_band_meV_per_GPa": {"HSE06": 31, "DD-r²SCAN": 31, "r²SCAN": 29}, "growth_of_its_distance_from_the_conduction_band_meV_per_GPa": {"HSE06": 33, "DD-r²SCAN": 34, "r²SCAN": 32}}], "agreement_of_the_methods": "Each of the defect's volumes and slopes has 3 methods. Of the 17 that aren't close to zero, they agree on every sign, and their range is a median 10% of the largest size. They agree on the order of the charges' volumes.", "series_in_HSE06": {"hydrostatic_pressure": {"volume_change_%": [-1.5, 0.0, 1.5], "pressure_GPa": [2.59, 0.0, -2.42], "band_gap_eV": [6.718, 6.554, 6.395], "charge_+1": {"change_in_formation_energy_meV": [55, 0, -52], "the_same_at_the_conduction_band_meV": [219, 0, -211], "mean_distance_from_Pd_to_its_6_nearest_O_Å": [2.095, 2.102, 2.11]}, "charge_0": {"change_in_formation_energy_meV": [88, 0, -83], "mean_distance_from_Pd_to_its_6_nearest_O_Å": [2.189, 2.198, 2.208]}, "charge_-1": {"change_in_formation_energy_meV": [165, 0, -160], "mean_distance_from_Pd_to_its_6_nearest_O_Å": [2.278, 2.289, 2.3]}, "(+1/0)_above_the_valence_band_eV": [2.27, 2.237, 2.206], "(0/-1)_above_the_valence_band_eV": [4.328, 4.251, 4.174]}, "biaxial_strain_on_(0 0 1)_unless_another_is_named": {"strain_%": [-2.0, -1.0, 0.0, 1.0, 2.0], "stress_GPa": [-7.76, -3.63, 0.0, 3.2, 6.02], "volume_change_per_unit_strain": 1.36, "band_gap_eV": [6.792, 6.671, 6.554, 6.392, 6.232], "rise_of_the_valence_top_beyond_its_mean_slope_meV": [51, 29, 0, 15, 28], "charge_+1": {"plane": ["(1 0 0)", "(1 0 0)", null, "(0 0 1)", "(0 0 1)"], "change_in_formation_energy_meV": [37, 18, 0, -62, -120], "the_same_at_the_conduction_band_meV": [275, 134, 0, -225, -442], "mean_distance_from_Pd_to_its_6_nearest_O_Å": [2.093, 2.098, 2.102, 2.11, 2.118]}, "charge_0": {"change_in_formation_energy_meV": [181, 84, 0, -72, -132], "mean_distance_from_Pd_to_its_6_nearest_O_Å": [2.181, 2.19, 2.198, 2.207, 2.216]}, "charge_-1": {"plane": ["(0 1 0)", "(0 1 0)", null, "(0 0 1)", "(0 0 1)"], "change_in_formation_energy_meV": [75, 33, 0, -213, -423], "mean_distance_from_Pd_to_its_6_nearest_O_Å": [2.271, 2.28, 2.289, 2.3, 2.313]}, "(+1/0)_above_the_valence_band_eV": [2.382, 2.304, 2.237, 2.228, 2.225], "(0/-1)_above_the_valence_band_eV": [4.145, 4.2, 4.251, 4.11, 3.96]}, "uniaxial_stress_along_[1 1 0]_unless_another_is_named": {"strain_%": [-1.0, 0.0, 1.0], "stress_GPa": [-3.36, 0.0, 3.15], "volume_change_per_unit_strain": 0.65, "band_gap_eV": [6.59, 6.554, 6.438], "rise_of_the_valence_top_beyond_its_mean_slope_meV": [33, 0, 45], "charge_+1": {"direction": ["[0 1 1]", null, "[1 1 0]"], "change_in_formation_energy_meV": [26, 0, 7], "the_same_at_the_conduction_band_meV": [61, 0, -110], "mean_distance_from_Pd_to_its_6_nearest_O_Å": [2.1, 2.102, 2.106]}, "charge_0": {"change_in_formation_energy_meV": [37, 0, -37], "mean_distance_from_Pd_to_its_6_nearest_O_Å": [2.194, 2.198, 2.202]}, "charge_-1": {"direction": ["[1 0 -1]", null, "[1 1 0]"], "change_in_formation_energy_meV": [-5, 0, -141], "mean_distance_from_Pd_to_its_6_nearest_O_Å": [2.285, 2.289, 2.294]}, "(+1/0)_above_the_valence_band_eV": [2.249, 2.237, 2.194], "(0/-1)_above_the_valence_band_eV": [4.209, 4.251, 4.147]}}, "run_times": ["HSE06 relaxation and search for lower states of the perfect supercell, in the DFT code (160 atoms): 27 s on one H100.", "HSE06 relaxation and search for lower states, in the DFT code, 3 runs (160 atoms): 32 to 37 s each on one H100.", "HSE06 relaxations and searches for lower states under strain of the perfect supercell, in the DFT code, 2 runs (160 atoms): 40 to 42 s each on one H100.", "HSE06 relaxations and searches for lower states under strain of the perfect supercell, in the DFT code, 5 runs (160 atoms): 38 to 85 s each on one H200.", "HSE06 relaxations and searches for lower states under strain, in the DFT code, 3 runs (160 atoms): 151 to 384 s each on one H100.", "DD-r²SCAN relaxation and search for lower states of the perfect supercell, in the DFT code (160 atoms): 33 s on one H200.", "DD-r²SCAN relaxation and search for lower states, in the DFT code, 3 runs (160 atoms): 44 to 61 s each on one H100.", "r²SCAN relaxation and search for lower states of the perfect supercell, in the DFT code (160 atoms): 104 s on 8 vCPUs (AMD EPYC).", "r²SCAN relaxation and search for lower states, in the DFT code, 3 runs (160 atoms): 255 to 431 s each on 8 vCPUs (AMD EPYC)."]}